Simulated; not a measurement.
{"material": "Pa-3 PtP₂(100) on Pnma CaZrO₃(010)", "family": "junctions of semiconductors and insulators", "design": {"substrate": "CaZrO3", "film": "PtP2", "fit": 1}, "method": "One abrupt interface between two stoichiometric slabs in vacuum, at 0 K, with the film strained to the substrate. Indices are on the axes of each space group's standard setting. Each crystal was relaxed beforehand in r²SCAN+rVV10 in VASP. The learned potential PET-MAD ranked its faces and endings, and with D3 chose the arrangement, and but for magnetic metals and some other magnets set the film's thinning and inner displacements and each slab's far face, which DFT holds as they are. r²SCAN+rVV10 in our DFT code (PAW, 480 eV, dipole correction) relaxed up to 6 Å on each side of the interface, and the same atoms of each slab alone, for up to three pairs of endings. The values are those of the pair with the highest work of separation less the cost of its two cuts, which is the potential's less what the bare slabs gain in DFT. Band edges are those of the unstrained bulk crystals in HSE06, plus any spin–orbit shift from r²SCAN in VASP, lined up by the atoms' potentials in each slab's middle, and followed to the interface along any field there.", "check_against_measurements": {"summary": "The valence offsets were compared with published measurements on 103 pairs, whatever face was measured, and the conduction offsets on 40, many of them derived from measured gaps. They were 0.91 and 0.93 eV off (root mean square). Half of the valence offsets were within 0.38 eV, but 19 missed by over 1 eV, and the worst by 3.9 eV. Sorted afterwards, those with a face that is said to be made neutral by a partly filled plane, or with a warning of a field, did no better than predicting no change, and those with a gap of over 6 eV were about 1.2 eV off. The work and the dipole are unchecked. About a fifth of the library was added after this comparison: most of its magnets, ordered alloys and semimetals, every crystal of over 24 atoms, and those with Pr, Nd or a noble gas.", "properties": {"valence offset": {"bar": "missed, with a mean error in a change of 0.92 eV, against a bar of 0.35 and 1.76 for predicting no change", "least_change_taken_as_resolved": "0.95 eV"}, "conduction offset": {"bar": "missed, with a mean error in a change of 0.70 eV, against a bar of 0.35 and 1.42 for predicting no change", "least_change_taken_as_resolved": "0.95 eV"}}}, "warnings": ["Nothing tests how far the two crystals would react in time, or whether this interface could be grown. Other faces, endings or oxygen contents can give very different values."], "caution": "Some of these results are doubtful; see the notes after them.", "substrate": {"formula": "CaZrO3", "space_group": "Pnma", "lattice_lengths_A": [5.766, 7.999, 5.572], "face": "(010)", "cells_in_the_ending": 1, "outer_planes_before_relaxing": "O₂, Zr₂ at 0.5 Å, O₂ at 0.9 Å, Ca₂O₂ at 2.5 Å", "on_the_relaxed_bare_face": "each element's outermost atom lies at a depth of 0.0 Å for O, 0.4 Å for Zr and 2.2 Å for Ca", "hse06_gap_eV": 5.63, "r2scan_rvv10_gap_without_spin_orbit_coupling_eV": 4.57, "spin_orbit_coupling_included": true, "bare_ionisation_energy_eV": 7.04, "bare_electron_affinity_eV": 1.41}, "film": {"formula": "PtP2", "space_group": "Pa-3", "lattice_lengths_A": [5.713, 5.713, 5.713], "face": "(100)", "cells_in_the_ending": 1, "outer_planes_before_relaxing": "P₂, Pt₂ at 0.6 Å, P₂ at 1.3 Å, P₂ at 2.9 Å", "on_the_relaxed_bare_face": "each element's outermost atom lies at a depth of 0.0 Å for P and 0.7 Å for Pt", "note": "The lattice lengths are the unstrained crystal's, and the bare levels the strained film's.", "hse06_gap_eV": 1.76, "r2scan_rvv10_gap_without_spin_orbit_coupling_eV": 1.41, "spin_orbit_coupling_included": true, "bare_ionisation_energy_eV": 6.14, "bare_electron_affinity_eV": 4.38}, "fit": "1 cell of PtP₂(100) on 1 of CaZrO₃(010), with [001] along [001], in 32.1 Å² and 98 atoms; the film is strained by +0.9% and −2.5% in the plane and +0.4% along its normal", "values": {"valence_offset_eV": 3.05, "conduction_offset_eV": -0.82, "work_of_separation_J_per_m2": 1.47, "shortest_distance_across_A": 1.64, "interface_dipole_eV": 2.15, "alignment": "straddling (type I), with the lower conduction edge in PtP₂ and the higher valence edge in PtP₂"}, "standard_errors": {}, "definitions": {"valence_offset_eV": "The film's valence edge less the substrate's.", "conduction_offset_eV": "The film's conduction edge less the substrate's.", "work_of_separation_J_per_m2": "The energy to part the interface into two relaxed slabs, with the film still strained.", "shortest_distance_across_A": "The shortest distance between an atom of the substrate and one of the film.", "interface_dipole_eV": "How far joining raises the film's levels against the substrate's, from where a common vacuum level puts them."}, "search": ["the learned potential PET-MAD, with D3's dispersion, relaxed 32 placings of 2 pairs of endings, and has a work of separation of 1.75 J/m² for this one", "CaZrO₃ ends, before relaxing and in one cell of its face, in O₂, Zr₂ at 0.5 Å, O₂ at 0.9 Å, Ca₂O₂ at 2.5 Å", "PtP₂ ends, before relaxing and in one cell of its face, in P₂, Pt₂ at 0.6 Å, P₂ at 1.3 Å, P₂ at 2.9 Å"], "other_endings": ["in the same DFT with CaZrO₃ ending in Ca₂O₂, O₂ at 1.5 Å, Zr₂ at 2.0 Å, O₂ at 2.5 Å, which ranks 0.35 J/m² behind: valence offset +3.44 eV, conduction offset −0.43 eV, dipole +3.73 eV and work of separation 1.13 J/m², with a bare ionisation energy of 5.85 eV for CaZrO₃ and P–O nearest across (its joined cell's furthest atom, of O, moved 0.34 Å; less sure, for next to no gap in the joined cell and states deep in a bare slab's gap)"], "bonding": "shortest distance across 1.64 Å (P–O, the film's atom first); contacts within 1.17 times their covalent radii and 0.7 Å of both atoms' shortest: P–O 3.1 per nm² at 1.64 Å, P–Zr 3.1 per nm² at 2.76 Å, Pt–Zr 6.2 per nm² at 2.96–3.21 Å", "structure": {"cell_A": [[5.572, 0.0, 0.0], [0.0, 5.766, 0.0], [0.0, 0.0, 56.0]], "symbols": "Ca Ca O O O O Zr Zr O O Ca Ca O O O O Zr Zr O O Ca Ca O O O O Zr Zr O O Ca Ca O O O O Zr Zr O O Ca Ca O O O O Zr Zr O O P P Pt Pt P P P P Pt Pt P P P P Pt Pt P P P P Pt Pt P P P P Pt Pt P P P P Pt Pt P P P P Pt Pt P P P P Pt Pt P P", "substrate_atoms": 50, "positions_from_the_learned_potential_A": [[2.93, 0.35, 7.45], [5.43, 3.23, 7.45], [3.32, 2.58, 7.27], [5.04, 5.46, 7.27], [1.05, 1.76, 8.79], [1.74, 4.64, 8.79], [0.02, 0.01, 9.21], [2.77, 2.89, 9.21], [4.54, 3.95, 9.63], [3.82, 1.06, 9.63], [2.84, 5.46, 11.26], [5.51, 2.58, 11.25], [2.19, 3.13, 11.25], [0.6, 0.25, 11.25], [3.88, 1.15, 12.78], [4.48, 4.03, 12.78], [2.79, 2.88, 13.23], [0.0, 0.0, 13.23], [1.69, 4.61, 13.69], [1.1, 1.73, 13.69], [2.71, 0.3, 15.23], [0.08, 3.18, 15.23], [3.38, 2.64, 15.23], [4.97, 5.53, 15.23], [1.1, 1.73, 16.78], [1.69, 4.61, 16.78], [0.0, 0.0, 17.23], [2.79, 2.88, 17.23], [4.48, 4.03, 17.69], [3.88, 1.15, 17.69], [2.86, 5.46, 19.23], [5.5, 2.58, 19.23], [2.19, 3.12, 19.23], [0.6, 0.24, 19.23], [3.87, 1.14, 20.76], [4.47, 4.03, 20.8], [2.77, 2.87, 21.22], [0.0, 5.76, 21.23], [1.69, 4.61, 21.67], [1.08, 1.75, 21.62], [2.71, 0.28, 23.19], [0.05, 3.11, 23.26], [3.39, 2.56, 23.22], [4.99, 5.67, 23.24], [1.25, 1.54, 24.59], [1.65, 4.5, 24.62], [0.11, 5.7, 25.21], [2.8, 2.97, 25.18], [4.53, 3.99, 25.28], [3.87, 1.07, 25.9], [1.29, 5.52, 48.73], [4.07, 4.04, 48.73], [0.6, 3.38, 48.03], [3.39, 0.41, 48.03], [0.02, 1.1, 47.58], [2.8, 2.69, 47.58], [2.79, 5.57, 45.88], [0.0, 3.98, 45.88], [3.4, 3.33, 45.25], [0.61, 0.46, 45.25], [4.01, 1.1, 44.64], [1.22, 2.68, 44.64], [1.22, 5.58, 43.04], [4.0, 3.97, 43.04], [0.62, 3.33, 42.4], [3.4, 0.45, 42.41], [0.02, 1.09, 41.77], [2.81, 2.69, 41.77], [2.8, 5.58, 40.17], [0.02, 3.97, 40.17], [3.4, 3.34, 39.54], [0.62, 0.45, 39.54], [4.0, 1.09, 38.9], [1.22, 2.7, 38.9], [1.22, 5.58, 37.31], [4.0, 3.97, 37.3], [0.62, 3.33, 36.67], [3.4, 0.45, 36.67], [0.02, 1.09, 36.03], [2.81, 2.69, 36.03], [2.8, 5.58, 34.43], [0.02, 3.97, 34.43], [3.4, 3.34, 33.8], [0.62, 0.45, 33.8], [4.0, 1.09, 33.16], [1.22, 2.7, 33.16], [1.22, 5.58, 31.57], [4.01, 3.99, 31.57], [0.62, 3.35, 30.95], [3.4, 0.45, 30.93], [0.01, 1.11, 30.33], [2.79, 2.68, 30.36], [2.8, 5.54, 28.6], [0.06, 3.98, 28.62], [3.44, 3.29, 28.2], [0.64, 0.45, 28.1], [4.11, 1.18, 27.51], [1.33, 2.63, 27.5]], "relaxed_positions_A": [[2.93, 0.35, 7.45], [5.43, 3.23, 7.45], [3.32, 2.58, 7.27], [5.04, 5.46, 7.27], [1.05, 1.76, 8.79], [1.74, 4.64, 8.79], [0.02, 0.01, 9.21], [2.77, 2.89, 9.21], [4.54, 3.95, 9.63], [3.82, 1.06, 9.63], [2.84, 5.46, 11.26], [5.51, 2.58, 11.25], [2.19, 3.13, 11.25], [0.6, 0.25, 11.25], [3.88, 1.15, 12.78], [4.48, 4.03, 12.78], [2.79, 2.88, 13.23], [0.0, 0.0, 13.23], [1.69, 4.61, 13.69], [1.1, 1.73, 13.69], [2.71, 0.3, 15.23], [0.08, 3.18, 15.23], [3.38, 2.64, 15.23], [4.97, 5.53, 15.23], [1.1, 1.73, 16.78], [1.69, 4.61, 16.78], [0.0, 0.0, 17.23], [2.79, 2.88, 17.23], [4.48, 4.03, 17.69], [3.88, 1.15, 17.69], [2.86, 5.46, 19.23], [5.5, 2.58, 19.23], [2.19, 3.12, 19.23], [0.6, 0.24, 19.23], [3.86, 1.13, 20.77], [4.46, 4.03, 20.78], [2.77, 2.87, 21.21], [-0.01, 5.76, 21.24], [1.67, 4.6, 21.68], [1.08, 1.74, 21.64], [2.7, 0.28, 23.16], [0.07, 3.14, 23.26], [3.41, 2.56, 23.22], [4.97, 5.6, 23.26], [1.24, 1.55, 24.58], [1.63, 4.5, 24.61], [0.14, 5.73, 25.24], [2.82, 2.97, 25.15], [4.49, 4.01, 25.44], [3.92, 1.13, 25.94], [1.32, 5.65, 48.75], [4.1, 4.18, 48.76], [0.64, 3.52, 48.06], [3.42, 0.55, 48.06], [0.05, 1.24, 47.61], [2.84, 2.83, 47.61], [2.82, 5.71, 45.91], [0.04, 4.12, 45.9], [3.43, 3.47, 45.28], [0.64, 0.6, 45.28], [4.04, 1.24, 44.67], [1.25, 2.82, 44.67], [1.25, 5.72, 43.07], [4.03, 4.11, 43.07], [0.65, 3.47, 42.43], [3.43, 0.59, 42.43], [0.05, 1.23, 41.8], [2.84, 2.83, 41.8], [2.84, 5.71, 40.2], [0.05, 4.11, 40.2], [3.43, 3.47, 39.56], [0.65, 0.59, 39.56], [4.03, 1.23, 38.93], [1.25, 2.84, 38.93], [1.25, 5.72, 37.33], [4.03, 4.11, 37.33], [0.65, 3.47, 36.69], [3.43, 0.59, 36.7], [0.05, 1.23, 36.06], [2.84, 2.83, 36.06], [2.84, 5.71, 34.46], [0.05, 4.11, 34.46], [3.43, 3.47, 33.83], [0.65, 0.59, 33.83], [4.03, 1.23, 33.19], [1.25, 2.84, 33.19], [1.26, 5.73, 31.59], [4.07, 4.13, 31.59], [0.68, 3.49, 30.97], [3.46, 0.6, 30.95], [0.08, 1.26, 30.33], [2.84, 2.82, 30.37], [2.91, 5.64, 28.67], [0.19, 4.09, 28.63], [3.57, 3.4, 28.23], [0.76, 0.53, 28.08], [4.22, 1.23, 27.55], [1.46, 2.7, 27.54]], "largest_force_eV_per_A": 0.072}, "notes_on_the_results": {"warnings": ["Alone, the slab of PtP₂ has states deep in its gap, as a face that isn't fully reconstructed does. Its bare levels, the dipole and the work may therefore be far from a real surface's, and so may the line-up where the crystals hardly bond."]}, "run_times": ["structure search with the learned potential PET-MAD and D3 (98 atoms): 223 s on 16 vCPUs (AMD EPYC).", "r²SCAN+rVV10 potentials and edges of a bulk crystal in our DFT code, 2 runs (12 to 20 atoms): 4 to 6 s each on 16 vCPUs (AMD EPYC).", "HSE06 band edges of a bulk crystal in our DFT code (20 atoms): 22 s on 60 vCPUs (AMD EPYC).", "HSE06 band edges of a bulk crystal in our DFT code (12 atoms): 7 s on 16 vCPUs (AMD EPYC).", "r²SCAN+rVV10 relaxation of a slab in our DFT code, 5 runs (48 to 98 atoms): 44 to 941 s each on 16 vCPUs (AMD EPYC, Intel Xeon).", "r²SCAN+rVV10 single point of a slab in our DFT code, 5 runs (48 to 98 atoms): 16 to 286 s each on 16 vCPUs (AMD EPYC, Intel Xeon)."]}